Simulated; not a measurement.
{"series": "Wet etching by F⁻ with NH₄⁺, with 3 further water molecules: Si–H, with F or SiH₃ on the centre", "what_changes": "the number of SiH₃ groups on the centre", "about": "These values are gathered from the members' own records, and the series may have further members that aren't given here. A pair of members is compared in the methods that have both. The methods disagree on it if two put it in opposite orders, each by more than any stated margin, and it's otherwise too close to tell if one is within that margin. Signs are counted likewise. A percentage is null where the mean size is within the margin. Agreement between methods doesn't show that they're right.", "quantities": [{"quantity": "the free-energy barrier at 25 °C, in kJ/mol, as the largest rise from the separate reactants, their complex or an intermediate", "methods_and_checks": ["Each cluster is a free molecule, whose name gives the bond that breaks after a dash, or as atoms 1 and 2 of its SMILES, and one step's rate isn't a film's etch rate. The functionals' values are def2-TZVPD single points by PySCF 2.15.1, in SMD water unless another continuum is named, on B3LYP-D4's structures, which a learned potential proposed, and with B3LYP-D4's vibrations. Any CCSD(T) is Psi4 1.11's DLPNO, with MP2's correction to the basis limit and ωB97M-V's solvation. The separate reactants are the cluster alone, and the etchant with its waters, each at 1 mol/L but for water, which is pure. Every method's barrier is along the path whose top is the lowest found by ωB97M-V, though it may start from a minimum beside that path, and every method's highest free energy is on that same path, which needn't be the lowest by the other methods. These calculations missed their check against measurements. ωB97M-V's barriers are 13 kJ/mol (17%) off on average for molecules in water, and order 49 of 53 clearly different pairs rightly, but its differences are about as far off as the measured ones are large. Against films' etch rates it's 27 kJ/mol (30%) off for Si, Ge and their compounds, and 44 (54%) too low for metals' oxides. It orders only 24 of 35 clear pairs of films rightly, and wrongly makes nitride faster than silica in dilute HF, and Ge slower than Si in H₂O₂.", "The etchant's parts start together, and the cost of bringing them together from a dilute bath is left out."], "members": [{"member": "SiF₃–H", "note": "Associative. Its zero leaves out the coming together of F⁻ and NH₄⁺ from a dilute bath, whose free energy is −6 kJ/mol by ωB97M-V at 1 mol/L, from three waters round each.", "ωB97M-V": 67.7, "PBE0-D3(BJ)": 60.6, "r²SCAN-D4": 44.7, "LC-ωPBE-D3(BJ)": 61.7, "CCSD(T)": 78.3, "ωB97M-V in C-PCM": 69.0}, {"member": "Si(SiH₃)F₂–H", "note": "Associative. Its zero leaves out the coming together of F⁻ and NH₄⁺ from a dilute bath, whose free energy is −6 kJ/mol by ωB97M-V at 1 mol/L, from three waters round each.", "ωB97M-V": 89.6, "PBE0-D3(BJ)": 81.7, "r²SCAN-D4": 70.7, "LC-ωPBE-D3(BJ)": 88.4, "ωB97M-V in C-PCM": 93.4}, {"member": "Si(SiH₃)₃–H", "note": "Associative. Its zero leaves out the coming together of F⁻ and NH₄⁺ from a dilute bath, whose free energy is −6 kJ/mol by ωB97M-V at 1 mol/L, from three waters round each.", "ωB97M-V": 112.4, "PBE0-D3(BJ)": 106.8, "r²SCAN-D4": 99.6, "LC-ωPBE-D3(BJ)": 119.2, "ωB97M-V in C-PCM": 110.0}]}, {"quantity": "the path's highest free energy above the separate reactants at 25 °C, in kJ/mol", "methods_and_checks": ["Each cluster is a free molecule, whose name gives the bond that breaks after a dash, or as atoms 1 and 2 of its SMILES, and one step's rate isn't a film's etch rate. The functionals' values are def2-TZVPD single points by PySCF 2.15.1, in SMD water unless another continuum is named, on B3LYP-D4's structures, which a learned potential proposed, and with B3LYP-D4's vibrations. Any CCSD(T) is Psi4 1.11's DLPNO, with MP2's correction to the basis limit and ωB97M-V's solvation. The separate reactants are the cluster alone, and the etchant with its waters, each at 1 mol/L but for water, which is pure. Every method's barrier is along the path whose top is the lowest found by ωB97M-V, though it may start from a minimum beside that path, and every method's highest free energy is on that same path, which needn't be the lowest by the other methods. These calculations missed their check against measurements. ωB97M-V's barriers are 13 kJ/mol (17%) off on average for molecules in water, and order 49 of 53 clearly different pairs rightly, but its differences are about as far off as the measured ones are large. Against films' etch rates it's 27 kJ/mol (30%) off for Si, Ge and their compounds, and 44 (54%) too low for metals' oxides. It orders only 24 of 35 clear pairs of films rightly, and wrongly makes nitride faster than silica in dilute HF, and Ge slower than Si in H₂O₂.", "The etchant's parts start together, and the cost of bringing them together from a dilute bath is left out."], "members": [{"member": "SiF₃–H", "ωB97M-V": 47.8, "PBE0-D3(BJ)": 43.9, "r²SCAN-D4": 36.2, "LC-ωPBE-D3(BJ)": 48.6, "CCSD(T)": 64.8, "ωB97M-V in C-PCM": 45.7}, {"member": "Si(SiH₃)F₂–H", "ωB97M-V": 79.9, "PBE0-D3(BJ)": 75.4, "r²SCAN-D4": 62.0, "LC-ωPBE-D3(BJ)": 84.7, "ωB97M-V in C-PCM": 79.1}, {"member": "Si(SiH₃)₃–H", "ωB97M-V": 112.4, "PBE0-D3(BJ)": 106.8, "r²SCAN-D4": 99.6, "LC-ωPBE-D3(BJ)": 119.2, "ωB97M-V in C-PCM": 110.0}]}]}